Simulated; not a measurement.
{"property": "local vibrational modes of a defect", "host": "4H-SiC", "formula": "SiC", "defect": "Cl on a site of C paired with an interstitial H", "symbol": "Cl_C–H_i", "charge": "-1", "space_group_of_the_host": "P6_3mc", "series": ["Local modes of an interstitial H paired with another defect, in 4H-SiC", "Local modes of Cl_C–H_i in 4H-SiC, by charge", "Local modes of Cl_C–H_i(-1) across hosts"], "method": "Every value is calculated by DFT, and not measured, in the plane-wave PAW program VASP 6.6.1, and is in the meta-GGA r²SCAN unless it's under another method's name. The cell has 96 sites, on the lattice of r²SCAN in our DFT code, with one mean-value k-point, a cutoff of 500 eV and the PAW files C_GW_new, Cl_GW, H_GW and Si. Its charge has a uniform background, and its forces no correction for that. Each run began with a rough one in PBEsol, from neutral atoms, whose mismatch in charge can set off a BRMIX warning there. The form and spin that it starts from were the lowest at this charge in HSE06, in a search of many sites, shapes and spins in our DFT code, on an earlier build, in which this charge is stable for some Fermi levels. That leaves out states whose carrier spreads into the host's bands. Such a search misses a lower form in about 4% of cases. r²SCAN relaxed that start, and moved the light atom (H#1) by ±0.02 Å along three axes. The other force constants began as the perfect supercell's in r²SCAN, with guessed springs for new bonds. Those that a local mode needs were then calculated, by further moves along it, until at least 95% of it lay along calculated moves. That analysis is by our own code. To compare methods, the screened hybrid HSE06 and the GGAs PBEsol and RPBE were each set to relax the defect in that cell, and to move it there along the highest of those modes, up to three (only the highest of a degenerate set), allowing for a small change in their shape. All keep that one lattice. Each method's own would change its values. There is no dispersion term, spin–orbit coupling, temperature or zero-point expansion of the lattice.", "lab_check": "For modes of H, r²SCAN passed a check against 43 measured lines, mostly stretches, in Si, Ge, III–V and II–VI compounds and oxides. Taking the anharmonic fundamental where one is given, it was 3.3% off on average and 12% at worst, and its changes between defects in one host were 15% off, with the right sign in all 61 that were over 3%. Ten of those stretches have only a harmonic value, which was 5% too high on average. With the same anharmonic shifts, HSE06 was about 4% off (mostly too high), PBEsol 6% (mostly too low) and RPBE 3%. Over both H and heavier atoms, 45 isotope shifts were 4.6% off. Most of the measured lines were read in abstracts, reviews and tables, and no mode in a gap of the host's bands was among them.", "known_error": "In 95 defects in oxides, nitrides and other crystals with wide gaps, a cell of about twice this size changed local modes by 0.5% on average and 2.6% at most, but for one that relaxed otherwise. A 2×2×2 k-mesh changed those of about 120 defects by 0.2% on average and 3% at most. Harder PAW files at 950 eV changed 115 defects' modes by 0.5% on average and 7% at most. Moving every atom changed three defects' by at most 0.2%. A mode near a band's edge can count as local in one cell and not in another, and one can be missed if it's weakly localised, above all in a gap, or if it lies mostly on a displaced neighbour. Under 1,000 cm⁻¹ HSE06's values, which come from its forces, are now and then rough. ", "definitions": "A local mode here lies outside the perfect crystal's phonon bands (over 1% above their top, or in a gap and 2.5% clear of them), and has at least 30% of its kinetic energy on the light atoms and their neighbours. The defect's other atoms may have modes of their own, which are given apart, and only where they were calculated and lie over 2% above the bands. The point group is that of the atoms within about 3 Å of the defect, to 0.05 Å. Modes that it makes degenerate are given as one, at their mean, since the cell's shape and its k-points can split them, and can lower the point group too. Wavenumbers are harmonic unless they're called anharmonic, and are for each element's commonest isotope. Whether a mode shows in infrared absorption or Raman scattering isn't calculated. A light atom's force constants and own wavenumbers are with every other atom held, along its three principal axes, and aren't lines of a spectrum. Its quartiles are those of the wavenumbers among which its kinetic energy along that axis is shared once all atoms move. Inside the host's bands these are rough, since they rest mostly on the perfect crystal's force constants, and are no sharp lines. A small v is a vacancy.", "notes": ["In the search this charge was stable over less than 0.15 eV of Fermi levels in HSE06, so it may not occur in equilibrium."], "structure_in_r²SCAN": {"shape": "One Cl lies on a 4-fold site of C, with 4 Si at 2.17 to 2.60 Å. One H lies between the sites, with 1 Si at 1.49 Å. Those two atoms are 3.88 Å apart. Of the host's other atoms, these have drawn together: Si–Si from 3.08 to 2.51 Å, Si–Si from 3.08 to 2.48 Å and Si–Si from 3.08 to 2.52 Å.", "point_group": "C1, but within 0.15 Å of Cs", "atoms_Å": {"H#1": "0.000 0.000 0.000", "Si#2": "0.002 0.001 1.492", "Si#3": "-1.529 0.892 -0.559", "Si#4": "0.004 -1.779 -0.543", "Si#5": "1.539 0.891 -0.558", "Si#6": "2.037 1.174 4.717", "Si#7": "0.001 -2.437 4.749", "Cl#8": "-0.005 0.007 3.878"}, "largest_force_left_eV/Å": 0.007}, "electrons_in_r²SCAN": {"net_spin_μB": 1, "moments_in_the_atoms'_spheres_μB": {"Si#6": 0.13}, "least_gap_within_one_spin_at_the_k_point_eV": 0.73, "energies_of_other_net_spins_above_it_unrelaxed_eV": {"3 μB": 1.05}}, "top_of_the_host's_phonon_bands_in_r²SCAN": "956 cm⁻¹, from the force constants of a perfect cell of 160 sites. Those lack the long-range field of the longest longitudinal optical waves, which may lie higher, or in a gap. Without that field a gap among the optical bands can also close, and a mode in it then isn't listed.", "local_modes": [{"r²SCAN_wavenumber_cm⁻¹": 2186, "degeneracy": 1, "lies": "129% above the host's phonon bands", "motion": "It mainly stretches Si#2–H#1.", "shares_of_its_kinetic_energy": {"H#1": 0.98}, "moves_for_a_longest_of_1": {"H#1": "0.00 0.00 -1.00"}, "changes_of_bonds_with_those_moves": {"H#1–Si#2": 1.02, "H#1–Si#3": -0.3, "H#1–Si#4": -0.29, "H#1–Si#5": -0.3}, "direction_of_H#1's_move": "0° from the c axis", "isotopes_in_r²SCAN": [{"change": "D in place of H at H#1", "wavenumber_cm⁻¹": 1565, "shift_cm⁻¹": -621.3, "ratio_of_H's_to_D's": 1.397}], "by_method_cm⁻¹": {"r²SCAN": 2186, "HSE06": 2202, "PBEsol": 2067, "RPBE": 2102}, "methods'_range_as_%_of_their_mean": 6.3}, {"r²SCAN_wavenumber_cm⁻¹": 1424, "degeneracy": 1, "lies": "49% above the host's phonon bands", "shares_of_its_kinetic_energy": {"H#1": 0.94}, "moves_for_a_longest_of_1": {"H#1": "0.94 -0.34 0.00"}, "changes_of_bonds_with_those_moves": {"H#1–Si#3": 0.94, "H#1–Si#4": -0.32, "H#1–Si#5": -0.62}, "direction_of_H#1's_move": "90° from the c axis", "isotopes_in_r²SCAN": [{"change": "D in place of H at H#1", "wavenumber_cm⁻¹": 1054, "shift_cm⁻¹": -369.6, "ratio_of_H's_to_D's": 1.351}], "by_method_cm⁻¹": {"r²SCAN": 1424, "HSE06": 1443, "PBEsol": 1396, "RPBE": 1400}, "methods'_range_as_%_of_their_mean": 3.3}, {"r²SCAN_wavenumber_cm⁻¹": 1413, "degeneracy": 1, "lies": "48% above the host's phonon bands", "shares_of_its_kinetic_energy": {"H#1": 0.94}, "moves_for_a_longest_of_1": {"H#1": "0.33 0.94 0.00"}, "changes_of_bonds_with_those_moves": {"H#1–Si#3": -0.18, "H#1–Si#4": 0.9, "H#1–Si#5": -0.73}, "direction_of_H#1's_move": "90° from the c axis", "isotopes_in_r²SCAN": [{"change": "D in place of H at H#1", "wavenumber_cm⁻¹": 1047, "shift_cm⁻¹": -365.6, "ratio_of_H's_to_D's": 1.349}], "by_method_cm⁻¹": {"r²SCAN": 1413, "HSE06": 1428, "PBEsol": 1382, "RPBE": 1393}, "methods'_range_as_%_of_their_mean": 3.3}], "light_atoms_in_r²SCAN": [{"atom": "H#1", "neighbours_Å": {"Si#2": 1.492, "Si#3": 1.857, "Si#4": 1.86, "Si#5": 1.864}, "principal_axes": [{"axis": "0.00 0.00 1.00", "force_constant_eV/Å²": 17.3, "own_wavenumber_cm⁻¹": 2162, "quartiles_cm⁻¹": [2190, 2190, 2190]}, {"axis": "0.94 -0.33 0.00", "force_constant_eV/Å²": 7.19, "own_wavenumber_cm⁻¹": 1393, "quartiles_cm⁻¹": [1420, 1420, 1420]}, {"axis": "0.33 0.94 0.00", "force_constant_eV/Å²": 7.08, "own_wavenumber_cm⁻¹": 1382, "quartiles_cm⁻¹": [1410, 1410, 1410]}], "harmonic_zero_point_energy_saved_by_D_meV": 89}], "bonds_by_method_Å": {"H#1–Si#2": {"r²SCAN": 1.492, "HSE06": 1.492, "PBEsol": 1.519, "RPBE": 1.51}}, "host_crystal": {"primitive_cell_Å": ["3.0779 0.0000 0.0000", "-1.5390 2.6655 0.0000", "0.0000 0.0000 10.0772"], "supercell_matrices": {"96 sites": [[4, 2, 0], [-2, 2, 0], [1, 2, 1]]}}, "run_times": ["r²SCAN relaxation, force constants and local modes, in VASP, in the small cell (97 atoms): 2,003 s on 16 vCPUs (AMD EPYC).", "HSE06 relaxation and displacements, in VASP, in the small cell (97 atoms): 3,491 s on 32 vCPUs (Intel Xeon).", "PBEsol relaxation and displacements, in VASP, in the small cell (97 atoms): 954 s on 16 vCPUs (AMD EPYC).", "RPBE relaxation and displacements, in VASP, in the small cell (97 atoms): 776 s on 16 vCPUs (Intel Xeon).", "r²SCAN single point at another spin, in VASP, in the small cell (97 atoms): 147 s on 16 vCPUs (AMD EPYC)."]}